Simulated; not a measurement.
{"formula": "Cm2SiCl2", "space_group": "P-3m1", "property": "effective masses", "method": {"name": "r²SCAN+rVV10 without spin–orbit coupling or phonons, as the bare bands' conductivity masses, averaged over each edge's carriers at 300 K", "program": "The DFT code and BoltzTraP2 26.3.1", "known_error": "We have no test on magnets or on f bands, whose masses depend strongly on the functional."}, "notes": ["A carrier's mass is the harmonic mean over directions.", "The distance to the next band is the least at one k-point, among the states within 0.1 eV of the edge.", "The masses are averaged over magnetic domains.", "The moments are held in their order, which a real crystal may have lost at 300 K. Another order, even of nearly the same energy, can halve or double a heavy mass.", "In reality an actinide's 5f bands are much changed by spin–orbit coupling and by correlation, which are left out, so the figures for any edge that is made of them are only a rough guide.", "The remaining notes are on the crystal's structure and ground state.", "Nearly all the compounds of Cm from which the hull is built are copies of like elements' compounds, so a missing competing phase is likelier than usual.", "r²SCAN+rVV10 can choose the wrong magnetic order, or give one to a crystal that really has none."], "caution": "Some of these results are doubtful; see the notes after them.", "values": {"electron_mass_mₑ": 0.31, "electron_masses_by_direction_mₑ": {"in the ab plane": 0.23, "along c": 0.99}, "electron_density_of_states_mass_mₑ": 0.62, "effective_density_of_conduction_states_at_300_K_per_cm3": 1.2e+19, "distance_to_the_next_conduction_band_of_its_spin_eV": 0.0, "hole_mass_mₑ": 1.2, "hole_masses_by_direction_mₑ": {"in the ab plane": 0.84, "along c": 22}, "hole_density_of_states_mass_mₑ": 2.4, "effective_density_of_valence_states_at_300_K_per_cm3": 9.6e+19, "distance_to_the_next_valence_band_of_its_spin_eV": 0.0}, "structure": {"cell": {"a": 4.166, "c": 9.077}, "sites": [["Cm", "2d", "1/3", "2/3", 0.1806], ["Si", "1a", 0, 0, 0], ["Cl", "2d", "1/3", "2/3", 0.6481]], "relaxed_in": "r²SCAN+rVV10", "starting_structure": "a guess, made by putting other elements into a known structure and scaling its cell"}, "ground_state": {"method": "r²SCAN+rVV10", "program": "dft", "energy_above_hull_meV_per_atom": 44, "magnetic_order": "antiferromagnetic"}, "notes_on_the_results": {"notes": ["The gap of these bands, 0.20 eV, is well under HSE06's, 0.37, so a light band's mass is probably too light.", "The magnetic cell is twice as large as the crystal's primitive cell. That folds the bands, so the next band can be the same one, brought from another wavevector.", "The remaining notes are on the crystal's structure and ground state.", "In r²SCAN+rVV10, a gap as narrow as this crystal's is often half the real one, or less."]}, "run_times": {"this_property": ["r²SCAN+rVV10 single point with band energies, 6 runs (10 atoms, 432 k-points, spin-polarised): from 77 s (bands at 60 k-points) to 2.2 min (bands at 280 k-points) on 16 vCPUs (Intel Xeon), summing to 11 min.", "BoltzTraP2, band interpolation and Boltzmann transport (10 atoms, 10 bands, 795 irreducible k-points): 26 s on 4 vCPUs (AMD EPYC).", "Together these used 3.0 vCPU-hours."]}}